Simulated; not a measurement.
{"formula": "Ba4MgGe2N6", "space_group": "Fddd", "property": "orbital make-up of the electronic states", "method": {"name": "r²SCAN, with Löwdin's projections of the states", "program": "our DFT code", "known_error": "In our tests on 61 crystals, our DFT code and VASP agreed within 0.05 eV on a centre and 1 point on a share nine times in ten, but another choice of orbitals often changes a share by 10 to 60% of itself, and typically moves a centre by 0.1 eV, or by 0.3 for an early metal's d and 0.7 for a metal's p."}, "notes": ["Our DFT code projects the states on free atoms' orbitals, made orthogonal by Löwdin's method, and our own script averages over energy, so counts and shares are approximate.", "A shell's centre is the mean energy of the middle 80% of its filled states, over all its element's atoms, and its marks are the means around their 10% and 90% points. Its count includes its share of the bonds, so a formally empty shell has one too.", "What a shell has below the lowest energy that is counted, as in the 2s bands of N, O and F, is left out, so its count can be short.", "Energies are from the valence-band top, and states are counted down to −12 eV, or −17 for Ba 5p and Ge 4s. A shell may have gaps between its marks, so its centre is a mean and needn't be a level. Weight in a distant band can pull a mark far out, and the centre too.", "The shares of the highest filled and the lowest empty state are means over any states that are degenerate with them. Those within 0.3 eV can differ, since a flatter band nearby can outweigh that state.", "The rest of the states lies in shells that aren't named, such as most elements' outer s, or in no orbital, as between the atoms. At the lowest empty state it is so large that the named shells are a poor description. Most metals' empty p shells aren't projected on, so their neighbours' counts and shares take in part of that weight.", "The empty d shell of Ba is projected on for the shares, and not for the counts.", "The d shell of Ba is wide enough to take in part of the neighbours' states, so its weight in the filled states can be too high.", "These states are calculated without spin–orbit coupling, which would split Ba 5p.", "The remaining notes are on the crystal's structure and ground state.", "The gap in r²SCAN is typically 20 to 30% too narrow, by our tests."], "structure": {"origin_choice": 2, "cell": {"a": 8.175, "b": 11.362, "c": 20.719}, "sites": [["Ba", "16g", 0.125, 0.125, 0.2936], ["Ba", "16g", 0.125, 0.125, 0.4761], ["Mg", "8a", 0.125, 0.125, 0.125], ["Ge", "16e", 0.4624, 0.125, 0.125], ["N", "16f", 0.125, 0.5011, 0.125], ["N", "32h", 0.0759, 0.3677, 0.4457]], "relaxed_in": "r²SCAN", "starting_structure": "a guess, made by putting other elements into another crystal's structure, and relaxing or resizing it with learned potentials"}, "values": {"filled_shells": {"Ba 5p": {"electrons_per_atom": 5.9, "centre_eV": -12.15, "lower_mark_eV": -13.5, "upper_mark_eV": -11.1}, "Ge 4s": {"electrons_per_atom": 1.0, "centre_eV": -10.08, "lower_mark_eV": -16.1, "upper_mark_eV": -5.1}, "Ge 4p": {"electrons_per_atom": 1.3, "centre_eV": -3.3, "lower_mark_eV": -7.9, "upper_mark_eV": -2.0}, "N 2p": {"electrons_per_atom": 4.6, "centre_eV": -1.58, "lower_mark_eV": -4.4, "upper_mark_eV": -0.3}}, "shares_within_0.3_eV_of_the_valence_band_top_percent": {"N 2p": 88, "Ba 5d": 7, "the rest": 5}, "shares_within_0.3_eV_of_the_conduction_band_bottom_percent": {"Ba 5d": 71, "N 2p": 9, "Ge 4p": 1, "the rest": 18}, "shares_of_the_highest_filled_state_percent": {"N 2p": 89, "Ba 5d": 6, "the rest": 5}, "shares_of_the_lowest_empty_state_percent": {"Ba 5d": 14, "N 2p": 5, "Ge 4s": 1, "the rest": 80}}, "ground_state": {"method": "r²SCAN", "program": "our DFT code", "energy_above_hull_meV_per_atom": 0, "magnetic_order": "none"}, "notes_on_the_results": {"notes": ["The highest energy at which Ba 5p holds most of the states is −11.05 eV, and the next band begins 4.50 eV above that."]}, "run_times": {"this_property": ["Our DFT code, r²SCAN single point with density of states, 2 runs (26 atoms, 4×4×4 k-mesh, 9×9×9 k-mesh for the density of states): 58 to 64 s each on 16 vCPUs (AMD EPYC).", "Of these, the runs added for the analysis of the shells (methods run: r²SCAN) used 15 vCPU-minutes.", "Of these, the runs added for the analysis of the band edges (methods run: r²SCAN) used 17 vCPU-minutes.", "A calculation may also rest on runs that weren't added for it."]}}